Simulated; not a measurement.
{"series": "Selective deposition: HfCp₂Me₂ [bis(cyclopentadienyl)dimethylhafnium] on a layer of each inhibitor on bare Cu(111)", "what_changes": "the inhibitor", "about": "These values are gathered from the members' own records, and the series may have further members that aren't given here. A pair of members is compared in the methods that have both. The methods disagree on it if two put it in opposite orders, each by more than any stated margin, and it's otherwise too close to tell if one is within that margin. Signs are counted likewise. A percentage is null where the mean size is within the margin. Agreement between methods doesn't show that they're right.", "quantities": [{"quantity": "the whole precursor's adsorption energy on the full layer, in eV", "methods_and_checks": ["Plane-wave PAW DFT on slabs in the DFT code. Learned potentials proposed the structures, r²SCAN+rVV10 converged them, and any other method is a single point on those. Energies have no zero-point terms. Each member has the fastest of its searched reactions, by transition-state theory at 250 °C and 10 Pa, so the sort can change along the series. A product can fall back until its by-product leaves, or until a further step uses it up, which is assumed to take a second. An H atom that splits off an arriving molecule on a metal is assumed not to return. The layer is one packing in a small periodic cell, on an ideal slab, and a missing molecule repeats in every cell. A real layer has a range of gaps, and boundaries and dirt, and can spread aside to make room. A co-reactant can also change it, as by hydrolysing a silane's remaining ligands. So these numbers don't say whether a real film grows. No barrier in a layer has been checked against a measurement. Forty cases on layers were searched again, from another seed and with twice the effort. In r²SCAN+rVV10, 76 bound states moved by 0.06 eV on average (5% of the binding), and three were lower by 0.2 to 0.9 eV. 126 reactions' tops moved by 0.15 eV (13% of their mean distance from the gas's level): 12 were lower by 0.2 to 1.3 eV, and 14 higher by 0.2 to 1.0. So the fastest rate at 250 °C moved over a hundredfold on 17 of 75 faces. Both searches share their potentials and their rules for sites, and can miss the same path. These are calculated steps on ideal slabs, and no forecast of whether or where a film grows, even where the methods agree. A rule that we built on such steps called 22 of 50 published cases of selective deposition rightly (44%), where always saying “no selectivity” gets 25."], "members": [{"member": "EtOH [ethanol]", "r²SCAN+rVV10": -0.58, "rev-vdW-DF2": -0.49, "optB88-vdW": -0.73}]}, {"quantity": "the energy of the fastest reaction's top on the full layer, from the reactants, in eV"}, {"quantity": "the whole precursor's adsorption energy on the layer with one molecule missing, in eV", "methods_and_checks": ["Plane-wave PAW DFT on slabs in the DFT code. Learned potentials proposed the structures, r²SCAN+rVV10 converged them, and any other method is a single point on those. Energies have no zero-point terms. Each member has the fastest of its searched reactions, by transition-state theory at 250 °C and 10 Pa, so the sort can change along the series. A product can fall back until its by-product leaves, or until a further step uses it up, which is assumed to take a second. An H atom that splits off an arriving molecule on a metal is assumed not to return. The layer is one packing in a small periodic cell, on an ideal slab, and a missing molecule repeats in every cell. A real layer has a range of gaps, and boundaries and dirt, and can spread aside to make room. A co-reactant can also change it, as by hydrolysing a silane's remaining ligands. So these numbers don't say whether a real film grows. No barrier in a layer has been checked against a measurement. Forty cases on layers were searched again, from another seed and with twice the effort. In r²SCAN+rVV10, 76 bound states moved by 0.06 eV on average (5% of the binding), and three were lower by 0.2 to 0.9 eV. 126 reactions' tops moved by 0.15 eV (13% of their mean distance from the gas's level): 12 were lower by 0.2 to 1.3 eV, and 14 higher by 0.2 to 1.0. So the fastest rate at 250 °C moved over a hundredfold on 17 of 75 faces. Both searches share their potentials and their rules for sites, and can miss the same path. These are calculated steps on ideal slabs, and no forecast of whether or where a film grows, even where the methods agree. A rule that we built on such steps called 22 of 50 published cases of selective deposition rightly (44%), where always saying “no selectivity” gets 25."], "members": [{"member": "EtOH [ethanol]", "r²SCAN+rVV10": -0.72, "rev-vdW-DF2": -0.54, "optB88-vdW": -0.86}]}, {"quantity": "the energy of the fastest reaction's top on the layer with one molecule missing, from the reactants, in eV"}]}